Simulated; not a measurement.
{"material": "Fd-3m TiW(111) [bcc (111)] on P6₃mc ZnS(0001)A [4H polytype]", "family": "metals on semiconductors and insulators", "design": {"substrate": "ZnS P6_3mc", "film": "TiW", "fit": 1}, "method": "One abrupt interface between two stoichiometric slabs in vacuum, at 0 K, with the film strained to the substrate. Indices are on the axes of each space group's standard setting. Each crystal was relaxed beforehand in r²SCAN+rVV10 in VASP. The learned potential PET-MAD ranked its faces and endings, and with D3 chose the arrangement, and but for magnetic metals and some other magnets set the film's thinning and inner displacements and each slab's far face, which DFT holds as they are. r²SCAN+rVV10 in our DFT code (PAW, 480 eV, dipole correction) relaxed up to 6 Å on each side of the interface, and the same atoms of each slab alone, for up to three pairs of endings. The values are those of the pair with the highest work of separation less the cost of its two cuts, which is the potential's less what the bare slabs gain in DFT. Band edges are those of the unstrained bulk crystals in HSE06, plus any spin–orbit shift from r²SCAN in VASP, lined up by the atoms' potentials in each slab's middle, and followed to the interface along any field there.", "check_against_measurements": {"summary": "The barriers were compared with published measurements on 249 pairs, whatever face was measured and with a pair's two barriers related by its measured gap, and were 0.45 eV off for electrons and 0.53 for holes (root mean square), with the largest misses on wide gaps. Their differences between two substrates under one metal beat predicting none, though for electrons only narrowly without the gaps of over 5 eV, but those between two metals on one substrate didn't: they were 0.44 eV off against 0.38, though 70% of those measured at 0.2 eV or more had the right sign. The works were compared with those of 62 pairs, mostly from liquid drops on ceramics or glass and then raised by 28% (the median by which the solid metals' calculated surface energies exceed their liquids' measured surface tensions), and were 0.76 J/m² too high on average, most of all on nitrides, SiC and diamond, and their differences were worse than predicting none (1.04 against 0.54 J/m²). The dipole is unchecked. Where two metals' barriers were calculated to differ by 0.65 eV or more, the measured difference was typically a third of that, so a ranking of metals is the calculation's, and may not hold in real contacts. The 25 electron barriers that were calculated at 0.6 eV or less, with 1.5 eV or more for holes, were 0.5 eV too low on average. About a fifth of the library was added after this comparison: most of its magnets, ordered alloys and semimetals, every crystal of over 24 atoms, and those with Pr, Nd or a noble gas. Eleven electron barriers with those metals, seven of them Cr's, were then 0.77 eV off, or 0.43 without Cr on BN, which was 2.2 eV too low. Three more were stopped unfinished.", "properties": {"electron barrier": {"bar": "missed, with an error in a change of substrate of 0.63 eV, against a bar of 0.40 and 1.31 for predicting no change", "least_change_taken_as_resolved": "0.65 eV"}, "hole barrier": {"bar": "missed, with an error in a change of substrate of 0.80 eV, against a bar of 0.40 and 1.71 for predicting no change", "least_change_taken_as_resolved": "0.8 eV"}}, "failed": {"a barrier's change between two metals on one substrate": "an error of 0.44 eV, against a bar of 0.40 and 0.38 for predicting no change", "work of separation": "an error in a change of 1.04 J/m², against a bar of 0.45 and 0.54 for predicting no change"}}, "warnings": ["Under this face, TiW's ordered cell has planes with unlike shares of Ti and W, where a random alloy's are alike. So its bare levels and the values belong to this ordering and ending, and needn't be the alloy's.", "TiW is a small ordered cell, which stands for a crystal whose mixed atoms are usually disordered.", "Nothing tests how far the two crystals would react in time, or whether this interface could be grown. Other faces, endings or oxygen contents can give very different values."], "caution": "Some of these results are doubtful; see the notes after them.", "substrate": {"formula": "ZnS", "space_group": "P6_3mc", "lattice_lengths_A": [3.796, 3.796, 12.425], "face": "(0001)A", "cells_in_the_ending": 4, "outer_planes_before_relaxing": "S, Zn₄ at 2.3 Å", "on_the_relaxed_bare_face": "each element's outermost atom lies at a depth of 0.0 Å for S and 1.4 Å for Zn", "hse06_gap_eV": 3.44, "r2scan_rvv10_gap_without_spin_orbit_coupling_eV": 2.73, "spin_orbit_coupling_included": true, "bare_ionisation_energy_eV": 6.93, "bare_electron_affinity_eV": 3.49}, "film": {"formula": "TiW", "space_group": "Fd-3m", "lattice_lengths_A": [6.341, 6.341, 6.341], "face": "(111)", "cells_in_the_ending": 1, "outer_planes_before_relaxing": "Ti, W at 0.9 Å, W at 1.8 Å, Ti at 2.7 Å", "on_the_relaxed_bare_face": "each element's outermost atom lies at a depth of 0.0 Å for Ti and 1.0 Å for W", "note": "The lattice lengths are the unstrained crystal's, and the bare levels the strained film's.", "bare_work_function_eV": 3.29}, "fit": "3 cells of TiW(111) on 4 of ZnS(0001)A, with [11-2] along [11-20], in 49.9 Å² and 112 atoms; the film is strained by −2.2% and −2.2% in the plane and +2.5% along its normal", "values": {"electron_barrier_eV": 1.13, "hole_barrier_eV": 2.31, "work_of_separation_J_per_m2": 2.34, "shortest_distance_across_A": 2.34, "interface_dipole_eV": -1.33}, "standard_errors": {"work_of_separation_J_per_m2": 0.01, "electron_barrier_eV": 0.06, "hole_barrier_eV": 0.06, "interface_dipole_eV": 0.04}, "definitions": {"electron_barrier_eV": "The substrate's conduction edge less the Fermi level.", "hole_barrier_eV": "The Fermi level less the substrate's valence edge.", "work_of_separation_J_per_m2": "The energy to part the interface into two relaxed slabs, with the film still strained.", "shortest_distance_across_A": "The shortest distance between an atom of the substrate and one of the film.", "interface_dipole_eV": "How far joining raises the film's levels against the substrate's, from where a common vacuum level puts them.", "standard_errors": "Rough allowances for tied endings, a field in a slab, charge in r²SCAN's bands or a semimetal's gap on the k-mesh. They aren't statistical, and leave out the method's own error."}, "search": ["the learned potential PET-MAD, with D3's dispersion, relaxed 48 placings of 6 pairs of endings, and has a work of separation of 2.58 J/m² for this one", "ZnS(0001)A is made neutral by a partly filled outer plane, and ends, before relaxing and in 4 cells of its face, in S, Zn₄ at 2.3 Å", "TiW ends, before relaxing and in one cell of its face, in Ti, W at 0.9 Å, W at 1.8 Å, Ti at 2.7 Å", "this ZnS is the 4H polytype, with four planes of anions to a repeat", "TiW's indices are on its ordered cell's axes, and its (111) is the (111) face of its parent bcc"], "other_endings": ["in the same DFT with ZnS ending in another arrangement of the same planes, which ranks 0.03 J/m² behind: electron barrier 1.02 eV, hole barrier 2.42 eV, dipole −1.25 eV and work of separation 2.35 J/m², with a bare ionisation energy of 6.96 eV for ZnS and W–S nearest across (its joined cell's furthest atom, of Zn, moved 1.05 Å; less sure, for a rearranged bare slab)", "in the same DFT with ZnS ending in another arrangement of the same planes and TiW ending in Ti, Ti at 0.9 Å, W at 1.8 Å, W at 2.7 Å, which ranks 0.13 J/m² behind: electron barrier 1.05 eV, hole barrier 2.39 eV, dipole −1.07 eV and work of separation 2.57 J/m², with a bare ionisation energy of 6.96 eV for ZnS, a bare work function of 3.50 eV for TiW and W–S nearest across (its joined cell's furthest atom, of Zn, moved 0.81 Å; less sure, for a rearranged bare slab)", "another pair of endings ties with the first, in this ranking or in the potential's alone, so its values could have come first"], "bonding": "shortest distance across 2.34 Å (W–S, the film's atom first); contacts within 1.17 times their covalent radii and 0.7 Å of both atoms' shortest: W–S 8.0 per nm² at 2.34–2.86 Å, Ti–S 12.0 per nm² at 2.52–2.82 Å, W–Zn 6.0 per nm² at 2.68–2.69 Å, Ti–Zn 14.0 per nm² at 2.71–3.21 Å", "structure": {"cell_A": [[7.592, 0.0, 0.0], [-3.796, 6.575, 0.0], [0.0, 0.0, 51.84]], "symbols": "S S S Zn Zn Zn Zn S S S S Zn Zn Zn Zn S S S S Zn Zn Zn Zn S S S S Zn Zn Zn Zn S S S S Zn Zn Zn Zn S S S S Zn Zn Zn Zn S S S S Zn Zn Zn Zn S S S S Zn Zn Zn Zn S Ti W W Ti Ti W W Ti Ti W W Ti Ti W W Ti Ti W W Ti Ti W W Ti Ti W W Ti Ti W W Ti Ti W W Ti Ti W W Ti Ti W W Ti Ti W W Ti", "substrate_atoms": 64, "positions_from_the_learned_potential_A": [[1.86, 5.5, 6.62], [3.79, 2.16, 6.62], [-1.86, 5.51, 6.62], [3.79, 6.14, 7.55], [5.31, 3.52, 7.55], [3.8, 0.01, 7.49], [2.28, 3.52, 7.55], [-0.0, 0.02, 9.81], [-1.89, 3.28, 9.81], [3.8, 0.0, 9.84], [1.88, 3.28, 9.81], [5.68, 1.09, 10.6], [3.79, 4.39, 10.61], [1.91, 1.09, 10.6], [-0.0, 4.41, 10.6], [5.69, 1.1, 12.93], [3.8, 4.38, 12.93], [1.9, 1.1, 12.93], [0.0, 4.38, 12.93], [0.0, 0.0, 13.71], [-1.9, 3.29, 13.71], [0.0, 6.57, 13.71], [1.9, 3.29, 13.71], [0.0, 0.0, 16.03], [-1.9, 3.29, 16.03], [0.0, 6.57, 16.03], [1.9, 3.29, 16.03], [1.9, 5.48, 16.81], [3.8, 2.19, 16.81], [-1.9, 5.48, 16.81], [0.0, 2.19, 16.81], [1.9, 5.48, 19.14], [3.8, 2.19, 19.14], [-1.9, 5.48, 19.14], [0.0, 2.19, 19.14], [0.0, 0.0, 19.92], [-1.9, 3.29, 19.92], [0.0, 6.57, 19.92], [1.9, 3.29, 19.92], [0.0, 0.0, 22.25], [-1.9, 3.29, 22.25], [0.0, 6.57, 22.25], [1.9, 3.29, 22.25], [5.69, 1.1, 23.02], [3.8, 4.38, 23.02], [1.9, 1.1, 23.02], [0.0, 4.38, 23.02], [5.66, 1.18, 25.37], [3.79, 4.39, 25.34], [1.85, 1.02, 25.36], [0.09, 4.37, 25.36], [3.69, 6.55, 26.13], [-1.87, 3.4, 26.12], [0.0, 6.57, 26.11], [1.98, 3.21, 26.12], [3.49, 6.51, 28.48], [-1.81, 3.59, 28.46], [0.01, 6.56, 28.41], [2.12, 3.04, 28.46], [1.2, 4.89, 29.56], [4.71, 1.82, 29.56], [-2.03, 6.43, 29.56], [-0.0, 2.2, 28.48], [0.04, 2.24, 30.99], [2.56, 2.2, 45.22], [0.03, 2.19, 44.19], [1.29, 0.0, 43.47], [2.56, 2.2, 42.47], [0.03, 2.2, 41.51], [1.29, 0.0, 40.59], [2.56, 2.2, 39.66], [0.03, 2.2, 38.72], [1.29, 0.01, 37.79], [2.56, 2.2, 36.84], [0.03, 2.19, 35.98], [1.29, 0.0, 35.0], [2.6, 2.2, 34.0], [0.03, 2.19, 33.32], [1.32, 0.04, 32.2], [2.72, 6.49, 31.14], [-1.24, 4.39, 45.22], [3.83, 4.38, 44.19], [5.09, 2.19, 43.47], [-1.24, 4.39, 42.47], [3.82, 4.39, 41.51], [5.09, 2.2, 40.59], [-1.24, 4.39, 39.66], [3.82, 4.39, 38.72], [5.09, 2.2, 37.79], [-1.24, 4.39, 36.84], [3.82, 4.39, 35.9], [5.09, 2.2, 35.0], [-1.26, 4.42, 34.01], [3.82, 4.38, 33.03], [5.11, 2.15, 32.2], [2.57, 2.37, 31.14], [6.35, 0.01, 45.22], [3.83, 0.0, 44.19], [1.29, 4.39, 43.47], [6.35, 0.01, 42.47], [3.82, 0.01, 41.51], [1.29, 4.39, 40.59], [6.35, 0.0, 39.66], [3.82, 0.01, 38.72], [1.29, 4.39, 37.79], [6.35, 0.01, 36.84], [3.82, 0.0, 35.89], [1.29, 4.38, 34.99], [2.54, 6.54, 34.01], [3.82, 0.0, 33.01], [1.25, 4.39, 32.2], [-1.41, 4.31, 31.14]], "relaxed_positions_A": [[1.86, 5.5, 6.62], [3.79, 2.16, 6.62], [-1.86, 5.51, 6.62], [3.79, 6.14, 7.55], [5.31, 3.52, 7.55], [3.8, 0.01, 7.49], [2.28, 3.52, 7.55], [-0.0, 0.02, 9.81], [-1.89, 3.28, 9.81], [3.8, 0.0, 9.84], [1.88, 3.28, 9.81], [5.68, 1.09, 10.6], [3.79, 4.39, 10.61], [1.91, 1.09, 10.6], [-0.0, 4.41, 10.6], [5.69, 1.1, 12.93], [3.8, 4.38, 12.93], [1.9, 1.1, 12.93], [0.0, 4.38, 12.93], [0.0, 0.0, 13.71], [-1.9, 3.29, 13.71], [0.0, 6.57, 13.71], [1.9, 3.29, 13.71], [0.0, 0.0, 16.03], [-1.9, 3.29, 16.03], [0.0, 6.57, 16.03], [1.9, 3.29, 16.03], [1.9, 5.48, 16.81], [3.8, 2.19, 16.81], [-1.9, 5.48, 16.81], [0.0, 2.19, 16.81], [1.9, 5.48, 19.14], [3.8, 2.19, 19.14], [-1.9, 5.48, 19.14], [0.0, 2.19, 19.14], [0.0, 0.0, 19.92], [-1.9, 3.29, 19.92], [0.0, 6.57, 19.92], [1.9, 3.29, 19.92], [0.0, 0.0, 22.25], [-1.9, 3.29, 22.25], [0.0, 6.57, 22.25], [1.9, 3.29, 22.25], [5.69, 1.1, 23.02], [3.8, 4.38, 23.02], [1.9, 1.1, 23.02], [0.0, 4.38, 23.02], [5.66, 1.17, 25.36], [3.8, 4.39, 25.34], [1.85, 1.04, 25.36], [0.07, 4.37, 25.36], [3.7, 6.55, 26.13], [-1.88, 3.38, 26.13], [-0.0, 6.57, 26.12], [1.97, 3.22, 26.13], [3.49, 6.52, 28.48], [-1.81, 3.59, 28.46], [-0.0, 6.57, 28.41], [2.11, 3.05, 28.46], [1.19, 4.91, 29.57], [4.71, 1.82, 29.58], [-2.04, 6.43, 29.58], [0.0, 2.21, 28.53], [0.03, 2.27, 31.0], [2.56, 2.18, 45.25], [0.03, 2.18, 44.22], [1.3, -0.01, 43.49], [2.56, 2.19, 42.49], [0.03, 2.18, 41.53], [1.29, -0.01, 40.61], [2.56, 2.18, 39.68], [0.03, 2.18, 38.74], [1.29, -0.01, 37.81], [2.56, 2.18, 36.87], [0.03, 2.19, 35.99], [1.3, -0.0, 35.02], [2.6, 2.2, 34.03], [0.03, 2.19, 33.33], [1.33, 0.04, 32.23], [2.75, 6.46, 31.16], [-1.24, 4.38, 45.25], [3.83, 4.37, 44.22], [5.09, 2.18, 43.49], [-1.24, 4.38, 42.49], [3.82, 4.38, 41.53], [5.09, 2.18, 40.61], [-1.24, 4.38, 39.68], [3.82, 4.38, 38.74], [5.09, 2.18, 37.81], [-1.24, 4.38, 36.87], [3.82, 4.38, 35.91], [5.09, 2.18, 35.01], [-1.26, 4.41, 34.03], [3.82, 4.38, 33.01], [5.11, 2.14, 32.22], [2.59, 2.39, 31.16], [6.36, -0.01, 45.25], [3.83, -0.01, 44.22], [1.3, 4.37, 43.49], [6.36, -0.01, 42.49], [3.82, -0.01, 41.53], [1.29, 4.37, 40.61], [6.35, -0.01, 39.68], [3.82, -0.01, 38.74], [1.29, 4.38, 37.81], [6.35, -0.01, 36.87], [3.82, -0.01, 35.93], [1.29, 4.39, 35.0], [2.55, 6.53, 34.03], [3.83, -0.0, 32.98], [1.24, 4.39, 32.21], [-1.45, 4.31, 31.16]], "largest_force_eV_per_A": 0.037}, "notes_on_the_results": {"known_limit": "Against measurements of liquid metals on crystals with a gap, this method's works of separation did worse than predicting no change. They are those of ideal, clean faces, and can be many times the measured ones, above all on diamond, SiC and nitrides. ", "warnings": ["ZnS's bare levels, and so the dipole, are those of its partly filled plane, and may be far from a real surface's. So may the line-up, where the crystals hardly bond.", "Alone, the slab of ZnS has rearranged, moving an atom of S by 2.3 Å. Its bare levels are that slab's, and the work is measured against it."]}, "run_times": ["structure search with the learned potential PET-MAD and D3 (112 atoms): 291 s on 16 vCPUs (AMD EPYC).", "r²SCAN+rVV10 potentials and edges of a bulk crystal in our DFT code (8 atoms): 7 s on 16 vCPUs (AMD EPYC).", "HSE06 band edges of a bulk crystal in our DFT code (8 atoms): 20 s on 16 vCPUs (Intel Xeon).", "r²SCAN+rVV10 relaxation of a slab in our DFT code, 7 runs (48 to 112 atoms): 93 to 1,472 s each on 16 vCPUs (AMD EPYC, Intel Xeon).", "r²SCAN+rVV10 single point of a slab in our DFT code, 3 runs (112 atoms): 259 to 317 s each on 60 vCPUs (Intel Xeon).", "r²SCAN+rVV10 single point of a slab in our DFT code, 4 runs (48 to 64 atoms): 71 to 276 s each on 16 vCPUs (AMD EPYC, Intel Xeon)."]}